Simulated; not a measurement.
{"formula": "Lu3Y13O24", "space_group": "P1", "property": "Raman spectrum", "method": {"name": "harmonic modes at Γ, from force constants, Born charges and Raman tensors by perturbation theory in r²SCAN, with Placzek's formula for a powder's areas at 532 nm and 300 K, off resonance", "program": "The DFT code, with our own scripts for the modes, their symmetries and their areas", "known_error": "In our tests on 40 insulators, half of 110 measured Raman lines were met within 1.4%, and nine in ten within 7%; the line of largest area was the one that is measured strongest in 8 of 10 crystals (whose spectra we took from memory), and no efficiency was set against a measured one."}, "notes": ["Strongest means of largest area. Widths aren't calculated, and a narrow line may stand taller.", "Only a few kinds of bond are examined in naming a mode's motion, so it may also stretch others.", "Stability away from Γ wasn't calculated.", "The remaining notes are on the crystal's structure and ground state.", "The gap in r²SCAN is typically 20 to 30% too narrow, by our tests."], "caution": "Some of these results are doubtful; see the notes after them.", "values": {"lines_allowed_by_symmetry": 117, "strongest_line_cm-1": 375, "strongest_line_percent_of_area": 22, "strongest_line_efficiency_1e-9_per_cm_per_sr": 44, "total_efficiency_1e-9_per_cm_per_sr": 200, "lines": [{"frequency_cm-1": 94, "symmetry": "A", "area_percent_of_strongest": "<1", "kinetic_energy_and_motion": "Lu 78%, Y 18%"}, {"frequency_cm-1": 102, "symmetry": "A", "area_percent_of_strongest": "<1", "kinetic_energy_and_motion": "Lu 67%, Y 28%"}, {"frequency_cm-1": 103, "symmetry": "A", "area_percent_of_strongest": "<1", "kinetic_energy_and_motion": "Lu 68%, Y 27%"}, {"frequency_cm-1": 107, "symmetry": "A", "area_percent_of_strongest": "<1", "kinetic_energy_and_motion": "Y 46%, Lu 46%"}, {"frequency_cm-1": 113, "symmetry": "A", "area_percent_of_strongest": "<1", "kinetic_energy_and_motion": "Lu 54%, Y 41%"}, {"frequency_cm-1": 114, "symmetry": "A", "area_percent_of_strongest": 1, "kinetic_energy_and_motion": "Lu 57%, Y 38%"}, {"frequency_cm-1": 119, "symmetry": "A", "area_percent_of_strongest": 1, "kinetic_energy_and_motion": "Y 53%, Lu 40%"}, {"frequency_cm-1": 122, "symmetry": "A", "area_percent_of_strongest": 2, "kinetic_energy_and_motion": "Y 66%, Lu 26%"}, {"frequency_cm-1": 124, "symmetry": "A", "area_percent_of_strongest": 2, "kinetic_energy_and_motion": "Y 68%, Lu 25%"}, {"frequency_cm-1": 129, "symmetry": "A", "area_percent_of_strongest": "<1", "kinetic_energy_and_motion": "Y 49%, Lu 44%"}, {"frequency_cm-1": 131, "symmetry": "A", "area_percent_of_strongest": 2, "kinetic_energy_and_motion": "Y 86%"}, {"frequency_cm-1": 132, "symmetry": "A", "area_percent_of_strongest": 2, "kinetic_energy_and_motion": "Y 80%"}, {"frequency_cm-1": 135, "symmetry": "A", "area_percent_of_strongest": "<1", "kinetic_energy_and_motion": "Y 91%"}, {"frequency_cm-1": 140, "symmetry": "A", "area_percent_of_strongest": "<1", "kinetic_energy_and_motion": "Y 76%, Lu 17%"}, {"frequency_cm-1": 143, "symmetry": "A", "area_percent_of_strongest": "<1", "kinetic_energy_and_motion": "Y 74%, Lu 21%"}, {"frequency_cm-1": 153, "symmetry": "A", "area_percent_of_strongest": 7, "kinetic_energy_and_motion": "Y 76%, Lu 17%"}, {"frequency_cm-1": 153, "symmetry": "A", "area_percent_of_strongest": 3, "kinetic_energy_and_motion": "Y 74%, Lu 19%"}, {"frequency_cm-1": 154, "symmetry": "A", "area_percent_of_strongest": 2, "kinetic_energy_and_motion": "Y 71%, Lu 23%"}, {"frequency_cm-1": 160, "symmetry": "A", "area_percent_of_strongest": "<1", "kinetic_energy_and_motion": "Y 71%, Lu 23%"}, {"frequency_cm-1": 164, "symmetry": "A", "area_percent_of_strongest": "<1", "kinetic_energy_and_motion": "Y 81%"}, {"frequency_cm-1": 170, "symmetry": "A", "area_percent_of_strongest": 4, "kinetic_energy_and_motion": "Y 84%"}, {"frequency_cm-1": 175, "symmetry": "A", "area_percent_of_strongest": "<1", "kinetic_energy_and_motion": "Y 87%"}, {"frequency_cm-1": 177, "symmetry": "A", "area_percent_of_strongest": "<1", "kinetic_energy_and_motion": "Y 93%"}, {"frequency_cm-1": 179, "symmetry": "A", "area_percent_of_strongest": "<1", "kinetic_energy_and_motion": "Y 92%"}, {"frequency_cm-1": 180, "symmetry": "A", "area_percent_of_strongest": "<1", "kinetic_energy_and_motion": "Y 92%"}, {"frequency_cm-1": 183, "symmetry": "A", "area_percent_of_strongest": "<1", "kinetic_energy_and_motion": "Y 88%"}, {"frequency_cm-1": 185, "symmetry": "A", "area_percent_of_strongest": "<1", "kinetic_energy_and_motion": "Y 86%"}, {"frequency_cm-1": 186, "symmetry": "A", "area_percent_of_strongest": "<1", "kinetic_energy_and_motion": "Y 85%"}, {"frequency_cm-1": 189, "symmetry": "A", "area_percent_of_strongest": "<1", "kinetic_energy_and_motion": "Y 88%"}, {"frequency_cm-1": 194, "symmetry": "A", "area_percent_of_strongest": 1, "kinetic_energy_and_motion": "Y 90%"}, {"frequency_cm-1": 205, "symmetry": "A", "area_percent_of_strongest": "<1", "kinetic_energy_and_motion": "Y 64%, Lu 25%"}, {"frequency_cm-1": 219, "symmetry": "A", "area_percent_of_strongest": "<1", "kinetic_energy_and_motion": "Y 81%"}, {"frequency_cm-1": 220, "symmetry": "A", "area_percent_of_strongest": "<1", "kinetic_energy_and_motion": "Y 73%"}, {"frequency_cm-1": 221, "symmetry": "A", "area_percent_of_strongest": "<1", "kinetic_energy_and_motion": "Y 76%"}, {"frequency_cm-1": 227, "symmetry": "A", "area_percent_of_strongest": "<1", "kinetic_energy_and_motion": "Y 84%"}, {"frequency_cm-1": 230, "symmetry": "A", "area_percent_of_strongest": "<1", "kinetic_energy_and_motion": "Y 84%"}, {"frequency_cm-1": 233, "symmetry": "A", "area_percent_of_strongest": "<1", "kinetic_energy_and_motion": "Y 82%"}, {"frequency_cm-1": 235, "symmetry": "A", "area_percent_of_strongest": "<1", "kinetic_energy_and_motion": "Y 83%"}, {"frequency_cm-1": 236, "symmetry": "A", "area_percent_of_strongest": "<1", "kinetic_energy_and_motion": "Y 88%"}, {"frequency_cm-1": 237, "symmetry": "A", "area_percent_of_strongest": "<1", "kinetic_energy_and_motion": "Y 87%"}, {"frequency_cm-1": 243, "symmetry": "A", "area_percent_of_strongest": "<1", "kinetic_energy_and_motion": "Y 89%"}, {"frequency_cm-1": 244, "symmetry": "A", "area_percent_of_strongest": "<1", "kinetic_energy_and_motion": "Y 89%"}, {"frequency_cm-1": 282, "symmetry": "A", "area_percent_of_strongest": "<1", "kinetic_energy_and_motion": "Y 58%, O 36%"}, {"frequency_cm-1": 284, "symmetry": "A", "area_percent_of_strongest": "<1", "kinetic_energy_and_motion": "Y 50%, O 44%"}, {"frequency_cm-1": 290, "symmetry": "A", "area_percent_of_strongest": "<1", "kinetic_energy_and_motion": "Y 65%, O 31%"}, {"frequency_cm-1": 291, "symmetry": "A", "area_percent_of_strongest": "<1", "kinetic_energy_and_motion": "Y 54%, O 44%"}, {"frequency_cm-1": 292, "symmetry": "A", "area_percent_of_strongest": "<1", "kinetic_energy_and_motion": "O 55%, Y 44%"}, {"frequency_cm-1": 293, "symmetry": "A", "area_percent_of_strongest": "<1", "kinetic_energy_and_motion": "O 64%, Y 34%; stretches Y–O"}, {"frequency_cm-1": 307, "symmetry": "A", "area_percent_of_strongest": "<1", "kinetic_energy_and_motion": "O 89%; stretches Y–O"}, {"frequency_cm-1": 313, "symmetry": "A", "area_percent_of_strongest": "<1", "kinetic_energy_and_motion": "O 84%; stretches Y–O"}, {"frequency_cm-1": 316, "symmetry": "A", "area_percent_of_strongest": 1, "kinetic_energy_and_motion": "O 87%; stretches Y–O"}, {"frequency_cm-1": 316, "symmetry": "A", "area_percent_of_strongest": 1, "kinetic_energy_and_motion": "O 89%; stretches Y–O"}, {"frequency_cm-1": 318, "symmetry": "A", "area_percent_of_strongest": 1, "kinetic_energy_and_motion": "O 89%; stretches Y–O"}, {"frequency_cm-1": 319, "symmetry": "A", "area_percent_of_strongest": 2, "kinetic_energy_and_motion": "O 92%; stretches Y–O"}, {"frequency_cm-1": 320, "symmetry": "A", "area_percent_of_strongest": 1, "kinetic_energy_and_motion": "O 89%; stretches Y–O"}, {"frequency_cm-1": 323, "symmetry": "A", "area_percent_of_strongest": "<1", "kinetic_energy_and_motion": "O 92%; stretches Y–O"}, {"frequency_cm-1": 325, "symmetry": "A", "area_percent_of_strongest": "<1", "kinetic_energy_and_motion": "O 93%; stretches Y–O"}, {"frequency_cm-1": 326, "symmetry": "A", "area_percent_of_strongest": "<1", "kinetic_energy_and_motion": "O 94%; stretches Y–O"}, {"frequency_cm-1": 328, "symmetry": "A", "area_percent_of_strongest": "<1", "kinetic_energy_and_motion": "O 90%; stretches Y–O"}, {"frequency_cm-1": 328, "symmetry": "A", "area_percent_of_strongest": "<1", "kinetic_energy_and_motion": "O 90%; stretches Y–O"}, {"frequency_cm-1": 329, "symmetry": "A", "area_percent_of_strongest": 6, "kinetic_energy_and_motion": "O 97%; stretches Y–O"}, {"frequency_cm-1": 330, "symmetry": "A", "area_percent_of_strongest": 2, "kinetic_energy_and_motion": "O 95%; stretches Y–O"}, {"frequency_cm-1": 332, "symmetry": "A", "area_percent_of_strongest": 6, "kinetic_energy_and_motion": "O 97%; stretches Y–O"}, {"frequency_cm-1": 348, "symmetry": "A", "area_percent_of_strongest": "<1", "kinetic_energy_and_motion": "O 95%; stretches Y–O"}, {"frequency_cm-1": 348, "symmetry": "A", "area_percent_of_strongest": "<1", "kinetic_energy_and_motion": "O 96%; stretches Y–O"}, {"frequency_cm-1": 349, "symmetry": "A", "area_percent_of_strongest": "<1", "kinetic_energy_and_motion": "O 97%; stretches Y–O"}, {"frequency_cm-1": 350, "symmetry": "A", "area_percent_of_strongest": "<1", "kinetic_energy_and_motion": "O 96%; stretches Y–O"}, {"frequency_cm-1": 351, "symmetry": "A", "area_percent_of_strongest": "<1", "kinetic_energy_and_motion": "O 96%; stretches Y–O"}, {"frequency_cm-1": 352, "symmetry": "A", "area_percent_of_strongest": "<1", "kinetic_energy_and_motion": "O 97%; stretches Y–O"}, {"frequency_cm-1": 354, "symmetry": "A", "area_percent_of_strongest": "<1", "kinetic_energy_and_motion": "O 95%; stretches Y–O"}, {"frequency_cm-1": 356, "symmetry": "A", "area_percent_of_strongest": "<1", "kinetic_energy_and_motion": "O 95%; stretches Y–O"}, {"frequency_cm-1": 358, "symmetry": "A", "area_percent_of_strongest": "<1", "kinetic_energy_and_motion": "O 92%"}, {"frequency_cm-1": 359, "symmetry": "A", "area_percent_of_strongest": "<1", "kinetic_energy_and_motion": "O 93%"}, {"frequency_cm-1": 360, "symmetry": "A", "area_percent_of_strongest": "<1", "kinetic_energy_and_motion": "O 89%; stretches Y–O"}, {"frequency_cm-1": 362, "symmetry": "A", "area_percent_of_strongest": "<1", "kinetic_energy_and_motion": "O 90%; stretches Y–O"}, {"frequency_cm-1": 375, "symmetry": "A", "area_percent_of_strongest": 100, "kinetic_energy_and_motion": "O 92%; stretches Y–O"}, {"frequency_cm-1": 379, "symmetry": "A", "area_percent_of_strongest": 91, "kinetic_energy_and_motion": "O 92%; stretches Y–O"}, {"frequency_cm-1": 380, "symmetry": "A", "area_percent_of_strongest": 82, "kinetic_energy_and_motion": "O 92%; stretches Y–O"}, {"frequency_cm-1": 382, "symmetry": "A", "area_percent_of_strongest": 32, "kinetic_energy_and_motion": "O 93%; stretches Y–O"}, {"frequency_cm-1": 384, "symmetry": "A", "area_percent_of_strongest": 13, "kinetic_energy_and_motion": "O 93%; stretches Y–O"}, {"frequency_cm-1": 389, "symmetry": "A", "area_percent_of_strongest": "<1", "kinetic_energy_and_motion": "O 93%"}, {"frequency_cm-1": 392, "symmetry": "A", "area_percent_of_strongest": "<1", "kinetic_energy_and_motion": "O 93%"}, {"frequency_cm-1": 397, "symmetry": "A", "area_percent_of_strongest": 2, "kinetic_energy_and_motion": "O 95%; stretches Y–O"}, {"frequency_cm-1": 398, "symmetry": "A", "area_percent_of_strongest": 1, "kinetic_energy_and_motion": "O 95%; stretches Y–O"}, {"frequency_cm-1": 399, "symmetry": "A", "area_percent_of_strongest": 2, "kinetic_energy_and_motion": "O 95%; stretches Y–O"}, {"frequency_cm-1": 411, "symmetry": "A", "area_percent_of_strongest": "<1", "kinetic_energy_and_motion": "O 98%; stretches Y–O"}, {"frequency_cm-1": 413, "symmetry": "A", "area_percent_of_strongest": "<1", "kinetic_energy_and_motion": "O 98%; stretches Y–O"}, {"frequency_cm-1": 413, "symmetry": "A", "area_percent_of_strongest": "<1", "kinetic_energy_and_motion": "O 98%; stretches Y–O"}, {"frequency_cm-1": 426, "symmetry": "A", "area_percent_of_strongest": 8, "kinetic_energy_and_motion": "O 97%; stretches Y–O"}, {"frequency_cm-1": 436, "symmetry": "A", "area_percent_of_strongest": "<1", "kinetic_energy_and_motion": "O 95%; stretches Y–O"}, {"frequency_cm-1": 436, "symmetry": "A", "area_percent_of_strongest": "<1", "kinetic_energy_and_motion": "O 96%; stretches Y–O"}, {"frequency_cm-1": 437, "symmetry": "A", "area_percent_of_strongest": "<1", "kinetic_energy_and_motion": "O 95%; stretches Y–O"}, {"frequency_cm-1": 439, "symmetry": "A", "area_percent_of_strongest": "<1", "kinetic_energy_and_motion": "O 95%; stretches Y–O"}, {"frequency_cm-1": 452, "symmetry": "A", "area_percent_of_strongest": "<1", "kinetic_energy_and_motion": "O 98%; stretches Y–O"}, {"frequency_cm-1": 456, "symmetry": "A", "area_percent_of_strongest": "<1", "kinetic_energy_and_motion": "O 98%; stretches Y–O"}, {"frequency_cm-1": 460, "symmetry": "A", "area_percent_of_strongest": "<1", "kinetic_energy_and_motion": "O 98%; stretches Y–O"}, {"frequency_cm-1": 466, "symmetry": "A", "area_percent_of_strongest": 10, "kinetic_energy_and_motion": "O 99%; stretches Y–O"}, {"frequency_cm-1": 468, "symmetry": "A", "area_percent_of_strongest": 9, "kinetic_energy_and_motion": "O 99%; stretches Y–O"}, {"frequency_cm-1": 470, "symmetry": "A", "area_percent_of_strongest": 8, "kinetic_energy_and_motion": "O 99%; stretches Y–O"}, {"frequency_cm-1": 483, "symmetry": "A", "area_percent_of_strongest": "<1", "kinetic_energy_and_motion": "O 99%; stretches Y–O"}, {"frequency_cm-1": 484, "symmetry": "A", "area_percent_of_strongest": "<1", "kinetic_energy_and_motion": "O 99%; stretches Y–O"}, {"frequency_cm-1": 486, "symmetry": "A", "area_percent_of_strongest": "<1", "kinetic_energy_and_motion": "O 99%; stretches Y–O"}, {"frequency_cm-1": 513, "symmetry": "A", "area_percent_of_strongest": "<1", "kinetic_energy_and_motion": "O 96%; stretches Y–O"}, {"frequency_cm-1": 528, "symmetry": "A", "area_percent_of_strongest": "<1", "kinetic_energy_and_motion": "O 95%; stretches Y–O"}, {"frequency_cm-1": 531, "symmetry": "A", "area_percent_of_strongest": 2, "kinetic_energy_and_motion": "O 95%; stretches Y–O"}, {"frequency_cm-1": 533, "symmetry": "A", "area_percent_of_strongest": "<1", "kinetic_energy_and_motion": "O 95%"}, {"frequency_cm-1": 555, "symmetry": "A", "area_percent_of_strongest": "<1", "kinetic_energy_and_motion": "O 95%; stretches Y–O"}, {"frequency_cm-1": 557, "symmetry": "A", "area_percent_of_strongest": "<1", "kinetic_energy_and_motion": "O 94%; stretches Y–O"}, {"frequency_cm-1": 558, "symmetry": "A", "area_percent_of_strongest": "<1", "kinetic_energy_and_motion": "O 95%; stretches Y–O"}, {"frequency_cm-1": 567, "symmetry": "A", "area_percent_of_strongest": 2, "kinetic_energy_and_motion": "O 100%; stretches Y–O"}, {"frequency_cm-1": 572, "symmetry": "A", "area_percent_of_strongest": 1, "kinetic_energy_and_motion": "O 100%; stretches Y–O"}, {"frequency_cm-1": 573, "symmetry": "A", "area_percent_of_strongest": 2, "kinetic_energy_and_motion": "O 100%; stretches Y–O"}, {"frequency_cm-1": 585, "symmetry": "A", "area_percent_of_strongest": "<1", "kinetic_energy_and_motion": "O 96%; stretches Y–O"}, {"frequency_cm-1": 587, "symmetry": "A", "area_percent_of_strongest": "<1", "kinetic_energy_and_motion": "O 96%; stretches Y–O"}, {"frequency_cm-1": 595, "symmetry": "A", "area_percent_of_strongest": 9, "kinetic_energy_and_motion": "O 96%; stretches Y–O"}, {"frequency_cm-1": 597, "symmetry": "A", "area_percent_of_strongest": 8, "kinetic_energy_and_motion": "O 96%; stretches Y–O"}, {"frequency_cm-1": 600, "symmetry": "A", "area_percent_of_strongest": 7, "kinetic_energy_and_motion": "O 96%; stretches Y–O"}], "optical_modes_by_where_symmetry_allows_them": {"Raman and infrared": "117A"}, "mean_electronic_permittivity": 3.78}, "structure": {"cell": {"a": 9.138, "b": 9.146, "c": 9.151, "alpha": 109.48, "beta": 109.45, "gamma": 109.39}, "sites": [["Lu", "1a", 0, 0, 0], ["Lu", "1a", 0.2162, 0.7524, 0.9674], ["Lu", "1a", 0.4993, 0.0006, 0.4986], ["Y", "1a", 0.034, 0.7849, 0.2489], ["Y", "1a", 0.2487, 0.0323, 0.7827], ["Y", "1a", 0.2493, 0.5347, 0.2819], ["Y", "1a", 0.2829, 0.25, 0.5318], ["Y", "1a", 0.4667, 0.7191, 0.7503], ["Y", "1a", 0.4977, 0.5006, 1], ["Y", "1a", 0.5308, 0.2813, 0.2499], ["Y", "1a", 0.7158, 0.7511, 0.4684], ["Y", "1a", 0.7488, 0.9673, 0.2167], ["Y", "1a", 0.7504, 0.4681, 0.7186], ["Y", "1a", 0.782, 0.2488, 0.0321], ["Y", "1a", 0.9657, 0.217, 0.7507], ["Y", "1a", 0.9999, 0.5011, 0.5013], ["O", "1a", 0.0143, 0.4729, 0.7453], ["O", "1a", 0.0328, 0.0441, 0.2682], ["O", "1a", 0.043, 0.2684, 0.0329], ["O", "1a", 0.2273, 0.2705, 0.759], ["O", "1a", 0.2287, 0.4592, 0.4893], ["O", "1a", 0.2372, 0.7711, 0.7308], ["O", "1a", 0.2637, 0.9887, 0.5319], ["O", "1a", 0.2674, 0.0299, 0.0428], ["O", "1a", 0.2748, 0.7661, 0.2277], ["O", "1a", 0.457, 0.49, 0.2292], ["O", "1a", 0.4644, 0.7407, 0.0108], ["O", "1a", 0.4899, 0.2258, 0.4579], ["O", "1a", 0.5082, 0.7764, 0.5423], ["O", "1a", 0.5301, 0.2606, 0.9893], ["O", "1a", 0.5421, 0.5119, 0.7725], ["O", "1a", 0.724, 0.2352, 0.7681], ["O", "1a", 0.7319, 0.9669, 0.957], ["O", "1a", 0.7358, 0.0117, 0.4679], ["O", "1a", 0.7612, 0.23, 0.272], ["O", "1a", 0.7702, 0.5421, 0.5111], ["O", "1a", 0.7705, 0.7296, 0.2394], ["O", "1a", 0.9587, 0.733, 0.967], ["O", "1a", 0.966, 0.957, 0.732], ["O", "1a", 0.9886, 0.5326, 0.2598]], "relaxed_in": "r²SCAN", "starting_structure": "a guess, made by putting other elements into another crystal's structure, and relaxing or resizing it with learned potentials"}, "ground_state": {"method": "r²SCAN", "program": "dft", "energy_above_hull_meV_per_atom": 2, "magnetic_order": "none"}, "notes_on_the_results": {"notes": ["The line at 379 cm⁻¹ is 91% as strong as the strongest, so a small error could make them change places.", "In the vibration at 375 cm⁻¹, with the largest move of an atom taken as 0.1 Å, the first-order changes of length include −0.05 to +0.07 Å for Lu–O (2.21 to 2.30 Å long, and changing most at 2.23) and −0.07 to +0.10 Å for Y–O (2.23 to 2.34 Å long, and changing most at 2.26).", "Polar modes are given at their transverse frequencies, with only the Raman area that is scattered within about 15 cm⁻¹ of those. Their longitudinal and oblique waves scatter at other frequencies, up to 620 cm⁻¹, and are left out of the lines, the total and the shares."]}, "run_times": {"this_property": ["r²SCAN DFPT Γ-point phonons, permittivity and Born charges with their ground state (40 atoms, 3×3×3 k-mesh, further k-points of its own for the field's response): 9.3 min on 16 vCPUs (Intel Xeon).", "r²SCAN DFPT Raman tensors and χ⁽²⁾ with their ground state (40 atoms, 2×2×2 k-mesh, 3×3×3 k-mesh for the density and further k-points of its own for the field's response): 8.7 min on 16 vCPUs (Intel Xeon).", "Together these used 4.8 vCPU-hours."]}}